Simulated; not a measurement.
{"formula": "RaN", "space_group": "C2/m", "property": "Bader charges", "method": {"name": "r²SCAN+rVV10, with Bader's analysis of the density", "program": "our DFT code", "known_error": "In our tests on over 100 crystals, our DFT code's and VASP's mean charges of an element differed by 0.01 e in the median, and by about 0.3 e at most, in perchlorates, where our DFT code's match a calculation with all the electrons."}, "notes": ["Sites are numbered by element in the order of the structure's list, and are given only where an element's atoms differ by 0.05 e or more.", "A Bader charge is not an oxidation state: in a salt it's usually smaller, and in an alloy it also counts how the atoms share the space.", "Our own script averages the atoms' charges, and gives any maximum of the density on a bond between two like atoms of a non-metal or metalloid to those atoms.", "The values leave out spin–orbit coupling.", "The remaining notes are on the crystal's structure and ground state.", "Nearly all the compounds of Ra from which the hull is built are copies of like elements' compounds, so a missing competing phase is likelier than usual.", "r²SCAN+rVV10 can choose the wrong magnetic order, or give one to a crystal that really has none."], "caution": "The crystal's structure or ground state is in some doubt; see the notes after the results.", "structure": {"cell": {"a": 14.689, "b": 4.058, "c": 7.072, "beta": 91.83}, "sites": [["Ra", "4i", 0.141, 0, 0.4053], ["Ra", "4i", 0.3565, 0, 0.094], ["N", "4i", 0.0162, 0, 0.0814], ["N", "4i", 0.2632, 0, 0.7496]], "relaxed_in": "r²SCAN+rVV10", "starting_structure": "a guess, made by putting other elements into another crystal's structure, with its cell estimated from like compounds, by learned potentials and a fit to DFT's volumes"}, "values": {"mean_charges_e": {"Ra": 1.27, "N": -1.27}, "charges_of_unlike_sites_e": {"Ra1": 1.22, "Ra2": 1.33, "N1": -0.72, "N2": -1.83}, "mean_basin_volumes_Å3": {"Ra": 34.1, "N": 18.6}}, "ground_state": {"method": "r²SCAN+rVV10", "program": "our DFT code", "energy_above_hull_meV_per_atom": 27, "magnetic_order": "antiferromagnetic"}, "notes_on_the_results": {"notes": ["The remaining notes are on the crystal's structure and ground state.", "Where a spin is spread over several atoms, as here, the gap in r²SCAN+rVV10 was typically about half of HSE06's in our tests."]}, "run_times": {"this_property": ["Our DFT code, r²SCAN+rVV10 single point with Bader charges (16 atoms, 120 k-points, spin-polarised): 94 s on 16 vCPUs (Intel Xeon)."]}}